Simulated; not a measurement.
{"formula": "LaRhPt4", "space_group": "Cmmm", "property": "plasma frequency and Fermi velocity", "method": {"name": "r²SCAN", "program": "The DFT code and BoltzTraP2 26.3.1", "known_error": "In our tests on 28 metals, its plasma frequencies missed the measured ones by 13% in the median and were mostly too high, most of all in the magnets Fe and FeSn, at 1.7 and 2.6 times the measured."}, "notes": ["BoltzTraP2 interpolated the bands from 2112 irreducible k-points. The sums over the Fermi surface are at 300 K, without spin–orbit coupling. The plasma frequency is Drude's, unscreened. All electrons are taken to have one mean free path λ, which isn't calculated. Correlations that make electrons heavier are left out."], "structure": {"cell": {"a": 5.421, "b": 9.301, "c": 4.374}, "sites": [["La", "2a", 0, 0, 0], ["Rh", "2c", 0.5, 0, 0.5], ["Pt", "4f", 0.25, 0.25, 0.5], ["Pt", "4i", 0, 0.337, 0]], "relaxed_in": "r²SCAN", "starting_structure": "a guess, made by putting other elements into another crystal's structure, and relaxing or resizing it with learned potentials"}, "values": {"plasma_frequency_eV": 4.32, "rms_fermi_velocity_1e5_m_per_s": 4.92, "resistivity_times_mean_free_path_1e-16_ohm_m2": 13.8, "lowest_plasma_frequency_eV": 3.77, "highest_plasma_frequency_eV": 5.08, "resistivity_times_mean_free_path_along_best_axis_1e-16_ohm_m2": 9.9, "resistivity_times_mean_free_path_along_worst_axis_1e-16_ohm_m2": 18.0}, "ground_state": {"method": "r²SCAN", "program": "dft", "energy_above_hull_meV_per_atom": 0, "magnetic_order": "none"}, "notes_on_the_results": {"notes": ["The plasma frequency is 5.08 eV along c, 4.00 along b and 3.77 along a, with a root mean square of 4.32. On their own k-mesh, these sums have 0.54 states per eV and atom at the Fermi level.", "The resistivity times λ is 9.90 × 10⁻¹⁶ Ω m² along c, 16.2 along b and 18.0 along a, with a harmonic mean of 13.8."]}, "run_times": {"this_property": ["r²SCAN single point with band energies (6 atoms, 420 k-points, bands at 135 k-points): 17 s on 4 vCPUs (AMD EPYC).", "r²SCAN single point with band energies, 7 runs (6 atoms, 420 k-points): from 10 s (bands at 301 k-points) to 19 s (bands at 1,056 k-points) on 16 vCPUs (AMD EPYC), summing to 89 s.", "BoltzTraP2, band interpolation and Boltzmann transport, 4 runs (6 atoms, 5 bands): from 8 s (135 irreducible k-points) to 39 s (2,112 irreducible k-points) on 4 vCPUs (AMD EPYC), summing to 70 s.", "Together these used 30 vCPU-minutes."]}}